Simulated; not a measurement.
{"formula": "K3LiIr2O9", "space_group": "P6_3/mmc", "property": "altermagnetism and spin splitting", "method": {"name": "r²SCAN", "program": "dft", "known_error": "Its classing of a given order agreed with a second analysis for all 137 antiferromagnets in our tests, so it is as sure as the calculated order and structure."}, "notes": ["These values belong to the calculated collinear order, which may well not be the real one, and another order would have others.", "The values leave out spin–orbit coupling.", "The remaining notes are on the crystal's structure and ground state.", "Without a U, r²SCAN can turn an insulating oxide or halide with moments into a metal.", "The magnetic orders were compared without spin–orbit coupling, which is strong on Ir, and can change which is lowest.", "r²SCAN can give a metal moments that are too large, or that the real one lacks, and can choose the wrong order."], "caution": "The crystal's structure or ground state is in some doubt; see the notes after the results.", "structure": {"cell": {"a": 5.806, "c": 13.829}, "sites": [["K", "2b", 0, 0, 0.25], ["K", "4f", "1/3", "2/3", 0.0991], ["Li", "2a", 0, 0, 0], ["Ir", "4f", "1/3", "2/3", 0.6473], ["O", "6h", 0.5259, 0.0518, 0.25], ["O", "12k", 0.1759, 0.3518, 0.5834]], "relaxed_in": "r²SCAN", "starting_structure": "a guess, made by putting other elements into another crystal's structure, and relaxing or resizing it with learned potentials"}, "values": {"is_altermagnet": false, "largest_spin_moment_within_a_sphere_μB": 0.55, "best_other_order_less_best_altermagnet_meV_per_magnetic_atom": -59}, "ground_state": {"method": "r²SCAN", "program": "dft", "energy_above_hull_meV_per_atom": 0, "magnetic_order": "antiferromagnetic"}, "notes_on_the_results": {"notes": ["In the calculated order, spins are parallel out to 2.84 Å, and opposed in all of the Ir–Ir pairs at 5.28 Å and in none at 5.81 Å. The real crystal's pattern can be another.", "It isn't an altermagnet, since an inversion takes one spin's atoms to the other's, which makes the two spins' bands the same at every k-point. Of the orders that were searched, the best altermagnet lies 59 meV per Ir higher. That compares the best order of each sort on the structure and k-points of the search's rougher runs, and so leaves out what each gains by relaxing.", "The remaining notes are on the crystal's structure and ground state.", "The Ir ions lie on a symmetry axis and, by a rough count from the net moment, may have their d level partly filled. Uniform strains that split it led to no clearly lower state, but no run started from a Jahn–Teller distortion that alternates from ion to ion. So r²SCAN could have missed a gap that needs such a distortion, or an order of the orbitals or charges."]}}